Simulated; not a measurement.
{"material": "amorphous Si₆₁Ta₁₈Al₁₆Ti₅ oxide", "family": "silicate, aluminate and oxynitride glasses", "design": {"Al": 16, "Mg": 0, "Sr": 0, "La": 0, "Y": 0, "Sc": 0, "Ta": 18, "Ti": 5, "nitrogen": 0}, "nominal_atomic_percent": {"Si": 20.27, "Ta": 5.98, "Al": 5.32, "Ti": 1.66, "O": 66.78}, "method": "One small cell of this glass, which a learned potential quenched from the melt. r²SCAN in the DFT code relaxed the atoms without spin, in a cell whose volume the potential had set, and HSE06 was run on the result. A gap lies between a cell's highest filled and lowest empty levels at Γ, so tail and defect states count. The formation energy is from the elements' crystals and O₂ and N₂ molecules, with no correction. The quench is many orders of magnitude faster than any real melt's, and the glass has no hydrogen or pores, so a deposited film may be denser or lighter. This composition may crystallise or unmix when it is really melted.", "check_against_measurements": "None of these values has been checked against measurements.", "atoms_in_the_cell": {"Al": 5, "O": 54, "Si": 16, "Ta": 5, "Ti": 1}, "shows_crystalline_order": false, "formation_energy_ev_per_atom": -2.95, "r2scan_gap_ev": 3.099, "hse06_gap_ev": 4.457, "relaxation": {"converged": true, "steps": 10, "energy_change_ev": -0.219, "largest_force_left_ev_per_angstrom": 0.039}, "structure_from_the_learned_potential": {"cubic_cell_side_angstrom": 10.796, "positions_angstrom": {"Al": [[10.261, 6.765, 5.824], [3.31, 5.499, 1.361], [4.411, 1.171, 2.797], [2.451, 7.556, 4.22], [2.728, 3.593, 7.673]], "O": [[8.406, 1.312, 2.409], [9.054, 5.116, 0.031], [10.585, 3.175, 6.44], [8.135, 10.545, 5.838], [6.904, 7.765, 10.185], [5.301, 10.577, 3.37], [1.791, 10.497, 8.272], [2.096, 4.64, 0.476], [8.314, 9.799, 0.637], [4.254, 0.509, 8.815], [2.898, 9.976, 10.567], [10.496, 6.685, 7.552], [2.812, 5.309, 7.793], [5.261, 1.877, 1.442], [1.549, 0.967, 4.597], [9.439, 8.238, 5.575], [8.767, 9.63, 3.43], [0.436, 10.765, 2.265], [1.761, 7.659, 8.779], [3.774, 2.21, 3.99], [9.353, 3.348, 8.831], [5.093, 6.522, 8.18], [2.947, 7.439, 5.908], [6.894, 8.463, 4.845], [7.865, 2.855, 0.214], [10.289, 0.976, 7.976], [10.676, 3.112, 0.229], [7.182, 3.626, 2.732], [10.573, 7.137, 10.311], [6.956, 1.769, 4.612], [8.258, 2.16, 6.867], [10.699, 5.946, 1.991], [10.361, 9.129, 8.589], [9.49, 5.296, 5.327], [2.308, 3.131, 6.05], [2.851, 0.227, 2.394], [0.224, 0.118, 10.372], [9.297, 2.881, 4.204], [1.628, 3.198, 8.982], [6.048, 0.904, 6.981], [0.641, 4.208, 3.947], [0.76, 6.751, 4.502], [1.753, 9.128, 3.917], [6.365, 8.412, 1.802], [3.589, 0.856, 6.258], [4.752, 4.59, 1.758], [4.123, 7.854, 3.616], [2.207, 2.052, 0.434], [6.161, 4.742, 10.339], [4.342, 2.893, 7.832], [2.388, 6.1, 2.828], [8.682, 7.324, 1.326], [3.977, 8.807, 8.354], [4.045, 6.689, 0.221]], "Si": [[1.447, 3.38, 10.552], [0.236, 10.582, 8.736], [2.816, 1.879, 5.226], [0.143, 7.597, 8.779], [1.624, 10.619, 3.494], [0.85, 5.657, 3.262], [9.678, 2.427, 7.553], [10.212, 3.907, 5.029], [3.229, 10.085, 8.936], [7.942, 2.435, 3.508], [7.595, 8.344, 0.744], [8.368, 9.204, 4.98], [9.81, 6.351, 0.702], [7.336, 1.135, 6.071], [9.203, 3.55, 10.427], [4.579, 1.358, 7.467]], "Ta": [[6.164, 3.48, 1.127], [3.224, 7.093, 7.672], [5.645, 8.799, 3.475], [5.54, 6.437, 9.954], [1.745, 0.314, 0.689]], "Ti": [[9.215, 10.598, 2.012]]}}, "structure_relaxed_by_dft": {"cubic_cell_side_angstrom": 10.796, "positions_angstrom": {"Al": [[10.213, 6.742, 5.839], [3.319, 5.48, 1.394], [4.392, 1.158, 2.742], [2.462, 7.567, 4.232], [2.678, 3.637, 7.594]], "O": [[8.372, 1.318, 2.413], [9.145, 5.137, 0.003], [10.562, 3.228, 6.45], [8.099, 10.509, 5.941], [6.967, 7.796, 10.163], [5.304, 10.561, 3.288], [1.835, 10.458, 8.31], [2.107, 4.626, 0.484], [8.307, 9.822, 0.709], [4.243, 0.531, 8.84], [2.897, 9.982, 10.608], [10.461, 6.66, 7.557], [2.685, 5.368, 7.535], [5.262, 1.86, 1.388], [1.556, 0.886, 4.611], [9.403, 8.225, 5.577], [8.782, 9.678, 3.507], [0.408, 10.794, 2.25], [1.761, 7.677, 8.704], [3.774, 2.16, 3.968], [9.358, 3.334, 8.847], [5.012, 6.398, 8.236], [3.004, 7.629, 5.909], [6.853, 8.493, 4.816], [7.875, 2.925, 0.253], [10.371, 1.0, 7.96], [10.694, 3.087, 0.233], [7.119, 3.599, 2.802], [10.636, 7.171, 10.294], [6.961, 1.707, 4.646], [8.285, 2.147, 6.871], [10.753, 5.973, 1.992], [10.361, 9.13, 8.536], [9.448, 5.303, 5.269], [2.282, 3.088, 5.993], [2.817, 0.238, 2.365], [0.221, 0.094, 10.354], [9.281, 2.859, 4.218], [1.592, 3.3, 8.941], [6.035, 0.961, 7.039], [0.612, 4.202, 3.934], [0.788, 6.73, 4.561], [1.701, 9.078, 3.787], [6.408, 8.28, 1.795], [3.6, 0.849, 6.273], [4.727, 4.518, 1.789], [4.123, 7.848, 3.572], [2.246, 2.035, 0.309], [6.16, 4.839, 10.448], [4.271, 2.923, 7.838], [2.404, 6.071, 2.869], [8.754, 7.347, 1.309], [4.048, 8.751, 8.505], [4.085, 6.678, 0.286]], "Si": [[1.439, 3.397, 10.516], [0.268, 10.567, 8.714], [2.813, 1.823, 5.217], [0.148, 7.6, 8.743], [1.607, 10.594, 3.452], [0.858, 5.661, 3.294], [9.701, 2.434, 7.563], [10.191, 3.915, 5.024], [3.279, 10.059, 8.977], [7.919, 2.41, 3.554], [7.64, 8.343, 0.731], [8.322, 9.203, 5.037], [9.886, 6.376, 0.685], [7.323, 1.122, 6.13], [9.227, 3.562, 10.436], [4.549, 1.393, 7.494]], "Ta": [[6.159, 3.475, 1.173], [3.228, 7.104, 7.641], [5.643, 8.784, 3.413], [5.551, 6.498, 9.98], [1.73, 0.337, 0.658]], "Ti": [[9.207, 10.612, 2.08]]}}, "run_times": ["a learned potential's quench at 7 K/ps in LAMMPS, 4 melts to a run, 4 runs (398 to 403 atoms): 3,275 to 3,586 s each on 4 vCPUs (AMD EPYC).", "a learned potential's quench of 6 small cells in LAMMPS (81 atoms): 210 s on 4 vCPUs (AMD EPYC).", "r²SCAN relaxation, 6 runs (78 to 81 atoms): 35 to 76 s each on 16 vCPUs (Intel Xeon).", "r²SCAN single point, 6 runs (78 to 81 atoms): 9 to 23 s each on 16 vCPUs (Intel Xeon).", "HSE06 single point, 6 runs (78 to 81 atoms): 20 to 34 s each on 16 vCPUs (Intel Xeon)."]}